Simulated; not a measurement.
{"material": "P-62m Pd₂Si(0001) on Fm-3m CeO₂(111)", "family": "metals on semiconductors and insulators", "design": {"substrate": "CeO2", "film": "Pd2Si", "fit": 1}, "method": "One abrupt interface between two stoichiometric slabs in vacuum, at 0 K, with the film strained to the substrate. Each crystal was relaxed beforehand in r²SCAN+rVV10 in VASP. The learned potential PET-MAD ranked its faces and endings, and with D3 chose the arrangement, and but for a ferromagnet set the film's thinning and inner displacements and each slab's far face, which DFT holds as they are. r²SCAN+rVV10 in our DFT code (PAW, 480 eV, dipole correction) relaxed up to 6 Å on each side of the interface, and the same atoms of each slab alone, for up to three pairs of endings. The values are those of the pair with the highest work of separation less what its two cuts cost in the potential. Band edges are those of the unstrained bulk crystals in HSE06, plus any spin–orbit shift from r²SCAN in VASP, lined up by the atoms' potentials in each slab's middle, and followed to the interface along any field there.", "check_against_measurements": {"summary": "The barriers were compared with published measurements on 249 pairs, whatever face was measured and with a pair's two barriers related by its measured gap, and were 0.45 eV off for electrons and 0.53 for holes (root mean square), with the largest misses on wide gaps. Their differences between two substrates under one metal beat predicting none, though for electrons only narrowly without the gaps of over 5 eV, but those between two metals on one substrate didn't: they were 0.44 eV off against 0.38, though 70% of those measured at 0.2 eV or more had the right sign. The works were compared with those of 62 pairs, mostly from liquid drops on ceramics or glass and then raised by 28% (the median by which the solid metals' calculated surface energies exceed their liquids' measured surface tensions), and were 0.76 J/m² too high on average, most of all on nitrides, SiC and diamond, and their differences were worse than predicting none (1.04 against 0.54 J/m²). The dipole is unchecked. Where two metals' barriers were calculated to differ by 0.65 eV or more, the measured difference was typically a third of that, so a ranking of metals is the calculation's, and may not hold in real contacts. The 25 electron barriers that were calculated at 0.6 eV or less, with 1.5 eV or more for holes, were 0.5 eV too low on average. About a fifth of the library was added after this comparison: most of its magnets, ordered alloys and semimetals, every crystal of over 24 atoms, and those with Pr, Nd or a noble gas. Eleven electron barriers with those metals, seven of them Cr's, were then 0.77 eV off, or 0.43 without Cr on BN, which was 2.2 eV too low. Three more were stopped unfinished.", "properties": {"electron barrier": {"bar": "missed, with an error in a change of substrate of 0.63 eV, against a bar of 0.40 and 1.31 for predicting no change", "least_change_taken_as_resolved": "0.65 eV"}, "hole barrier": {"bar": "missed, with an error in a change of substrate of 0.80 eV, against a bar of 0.40 and 1.71 for predicting no change", "least_change_taken_as_resolved": "0.8 eV"}}, "failed": {"a barrier's change between two metals on one substrate": "an error of 0.44 eV, against a bar of 0.40 and 0.38 for predicting no change", "work of separation": "an error in a change of 1.04 J/m², against a bar of 0.45 and 0.54 for predicting no change"}}, "known_limit": "Against measurements of liquid metals on crystals with a gap, this method's works of separation did worse than predicting no change. They are those of ideal, clean faces, and can be many times the measured ones, above all on diamond, SiC and nitrides. Where a line on other endings gives only their values, their warnings weren't printed. Such an ending may have a field, charge in its bands, next to no gap or rearranged atoms, as about half of those in a test of junctions did.", "warnings": ["Nothing tests whether the two crystals would react, or whether this interface could be grown. Other faces, endings or oxygen contents can give very different values."], "caution": "Some of these results are doubtful; see the notes after them.", "substrate": {"formula": "CeO2", "space_group": "Fm-3m", "lattice_lengths_A": [5.422, 5.422, 5.422], "face": "(111)", "cells_in_the_ending": 1, "outer_planes_before_relaxing": "O, Ce at 0.8 Å, O at 1.6 Å", "hse06_gap_eV": 3.48, "spin_orbit_coupling_included": true, "bare_ionisation_energy_eV": 7.22, "bare_electron_affinity_eV": 3.74}, "film": {"formula": "Pd2Si", "space_group": "P-62m", "lattice_lengths_A": [6.466, 6.466, 3.492], "face": "(0001)", "cells_in_the_ending": 1, "outer_planes_before_relaxing": "Pd₃Si₂, Pd₃Si at 1.7 Å", "bare_work_function_eV": 4.5}, "fit": "1 cell of Pd₂Si(0001) on 3 of CeO₂(111), with [11-20] along [1-21], in 38.2 Å² and 90 atoms; the film is strained by +2.7% and +2.7% in the plane and −5.1% along its normal", "values": {"electron_barrier_eV": 0.75, "hole_barrier_eV": 2.73, "work_of_separation_J_per_m2": 1.69, "shortest_distance_across_A": 1.7, "interface_dipole_eV": 0.02}, "standard_errors": {"electron_barrier_eV": 0.2, "hole_barrier_eV": 0.2}, "definitions": {"electron_barrier_eV": "The substrate's conduction edge less the Fermi level.", "hole_barrier_eV": "The Fermi level less the substrate's valence edge.", "work_of_separation_J_per_m2": "The energy to part the interface into two relaxed slabs, with the film still strained.", "shortest_distance_across_A": "The shortest distance between an atom of the substrate and one of the film.", "interface_dipole_eV": "How far joining raises the film's levels against the substrate's, from where a common vacuum level puts them.", "standard_errors": "Rough allowances for tied endings, a field in a slab or charge in r²SCAN's bands. They aren't statistical, and leave out the method's own error."}, "search": ["the learned potential PET-MAD, with D3's dispersion, relaxed 32 placings of 2 pairs of endings, and has a work of separation of 2.11 J/m² for this one", "CeO₂ ends, before relaxing and in one cell of its face, in O, Ce at 0.8 Å, O at 1.6 Å", "Pd₂Si ends, before relaxing and in one cell of its face, in Pd₃Si₂, Pd₃Si at 1.7 Å"], "other_endings": ["in the same DFT with Pd₂Si ending in Pd₃Si, Pd₃Si₂ at 1.7 Å, which ranks 0.20 J/m² behind: electron barrier 0.76 eV, hole barrier 2.71 eV, dipole +0.18 eV and work of separation 1.50 J/m²"], "bonding": "shortest distance across 1.70 Å (Si–O, the film's atom first); contacts within 1.17 times their covalent radii and 0.7 Å of both atoms' shortest: Si–O 5.2 per nm² at 1.70 Å", "structure": {"cell_A": [[0.0, 6.641, 0.0], [-5.751, -3.32, 0.0], [0.0, 0.0, 44.8]], "symbols": "O Ce O O Ce O O Ce O O Ce O O Ce O O Ce O O Ce O O Ce O O Ce O O Ce O O Ce O O Ce O O Ce O O Ce O O Ce O O Ce O O Ce O O Ce O Pd Pd Pd Si Pd Pd Pd Si Si Pd Pd Pd Si Pd Pd Pd Si Si Pd Pd Pd Si Pd Pd Pd Si Si Pd Pd Pd Si Pd Pd Pd Si Si", "substrate_atoms": 54, "positions_from_the_learned_potential_A": [[-3.83, 0.0, 7.12], [-1.92, 1.11, 7.88], [-3.83, 2.21, 8.68], [-1.92, 1.11, 10.2], [-3.84, 2.22, 10.99], [-3.83, -0.0, 11.77], [-3.83, 2.21, 13.33], [-3.83, 0.0, 14.11], [-1.92, 1.11, 14.89], [-3.83, 0.0, 16.46], [-1.92, 1.11, 17.24], [-3.83, 2.21, 18.02], [-1.92, 1.11, 19.63], [-3.84, 2.21, 20.34], [-3.83, -0.04, 21.22], [-3.84, 2.15, 22.8], [-3.84, -0.06, 23.45], [-1.93, 1.11, 24.61], [-5.75, 3.32, 7.12], [-3.83, 4.43, 7.88], [-5.75, -1.11, 8.68], [-3.83, -2.21, 10.2], [-0.0, 2.22, 10.99], [-5.75, 3.32, 11.77], [0.0, 2.21, 13.33], [-0.0, 0.0, 14.11], [-3.83, 4.43, 14.89], [-0.0, 0.0, 16.46], [-3.83, -2.21, 17.24], [0.0, 2.21, 18.02], [-3.83, 4.43, 19.61], [-0.0, 2.21, 20.34], [-5.72, 3.34, 21.22], [-0.06, 2.24, 22.8], [-5.71, -3.29, 23.46], [-3.83, 4.43, 24.27], [-1.91, 3.32, 7.12], [-5.75, 1.11, 7.88], [-1.92, 5.54, 8.68], [-5.75, 1.11, 10.2], [-1.92, -1.1, 10.99], [-1.92, 3.32, 11.77], [-1.92, 5.53, 13.33], [-1.92, 3.32, 14.11], [-5.75, 1.11, 14.89], [-1.92, 3.32, 16.46], [0.0, 4.43, 17.24], [-1.92, 5.53, 18.02], [-0.0, 4.43, 19.63], [-1.92, -1.1, 20.34], [-1.95, 3.34, 21.22], [-1.86, -1.07, 22.8], [-1.97, 3.35, 23.45], [-0.0, 4.42, 24.61], [-3.89, 0.26, 37.59], [-1.74, 3.17, 37.59], [-0.29, -0.14, 37.59], [-3.89, -2.22, 37.68], [-3.88, 2.59, 36.04], [-5.47, -1.31, 36.03], [-2.3, -1.31, 36.03], [-1.97, 1.09, 36.23], [-0.05, 4.42, 36.23], [-3.89, 0.37, 34.39], [-1.64, 3.12, 34.39], [-0.38, -0.21, 34.39], [-3.89, -2.23, 34.42], [-3.88, 2.63, 32.78], [-5.43, -1.33, 32.78], [-2.34, -1.33, 32.78], [-1.97, 1.09, 32.78], [-0.05, 4.42, 32.77], [-3.88, 0.37, 31.12], [-1.64, 3.11, 31.12], [-0.38, -0.2, 31.12], [-3.89, -2.23, 31.12], [-3.89, 2.65, 29.47], [-5.42, -1.34, 29.46], [-2.35, -1.34, 29.48], [-1.97, 1.1, 29.53], [-0.05, 4.42, 29.53], [-3.86, 0.41, 27.8], [-1.6, 3.11, 27.8], [-0.43, -0.24, 27.79], [-3.87, -2.22, 27.84], [-3.88, 2.67, 26.27], [-5.39, -1.35, 26.28], [-2.38, -1.35, 26.23], [-1.96, 1.1, 26.3], [-0.04, 4.42, 26.3]], "relaxed_positions_A": [[-3.83, 0.0, 7.12], [-1.92, 1.11, 7.88], [-3.83, 2.21, 8.68], [-1.92, 1.11, 10.2], [-3.84, 2.22, 10.99], [-3.83, -0.0, 11.77], [-3.83, 2.21, 13.33], [-3.83, 0.0, 14.11], [-1.92, 1.11, 14.89], [-3.83, 0.0, 16.46], [-1.92, 1.11, 17.24], [-3.83, 2.21, 18.02], [-1.92, 1.11, 19.62], [-3.84, 2.21, 20.36], [-3.84, -0.03, 21.22], [-3.84, 2.15, 22.8], [-3.84, -0.06, 23.47], [-1.93, 1.11, 24.56], [-5.75, 3.32, 7.12], [-3.83, 4.43, 7.88], [-5.75, -1.11, 8.68], [-3.83, -2.21, 10.2], [-0.0, 2.22, 10.99], [-5.75, 3.32, 11.77], [0.0, 2.21, 13.33], [0.0, 0.0, 14.11], [-3.83, 4.43, 14.89], [0.0, 0.0, 16.46], [-3.83, -2.21, 17.24], [0.0, 2.21, 18.02], [-3.84, 4.43, 19.6], [-0.0, 2.21, 20.36], [-5.73, 3.34, 21.22], [-0.06, 2.24, 22.8], [-5.71, -3.29, 23.47], [-3.84, 4.43, 24.3], [-1.91, 3.32, 7.12], [-5.75, 1.11, 7.88], [-1.92, 5.54, 8.68], [-5.75, 1.11, 10.2], [-1.92, -1.1, 10.99], [-1.92, 3.32, 11.77], [-1.92, 5.53, 13.33], [-1.92, 3.32, 14.11], [-5.75, 1.11, 14.89], [-1.92, 3.32, 16.46], [0.0, 4.43, 17.24], [-1.92, 5.53, 18.02], [-0.0, 4.43, 19.62], [-1.92, -1.11, 20.36], [-1.95, 3.34, 21.22], [-1.87, -1.08, 22.8], [-1.98, 3.35, 23.47], [-0.01, 4.43, 24.56], [-3.87, 0.26, 37.66], [-1.72, 3.18, 37.66], [-0.27, -0.14, 37.65], [-3.87, -2.22, 37.74], [-3.87, 2.59, 36.1], [-5.45, -1.31, 36.09], [-2.28, -1.31, 36.09], [-1.95, 1.1, 36.29], [-0.03, 4.42, 36.29], [-3.87, 0.37, 34.45], [-1.62, 3.12, 34.45], [-0.36, -0.2, 34.45], [-3.87, -2.22, 34.48], [-3.86, 2.63, 32.84], [-5.41, -1.33, 32.84], [-2.32, -1.33, 32.84], [-1.95, 1.1, 32.84], [-0.03, 4.42, 32.83], [-3.86, 0.37, 31.18], [-1.62, 3.12, 31.18], [-0.36, -0.2, 31.18], [-3.87, -2.22, 31.18], [-3.87, 2.65, 29.51], [-5.4, -1.34, 29.51], [-2.33, -1.34, 29.52], [-1.95, 1.1, 29.57], [-0.03, 4.42, 29.57], [-3.85, 0.41, 27.81], [-1.59, 3.11, 27.81], [-0.39, -0.23, 27.8], [-3.86, -2.22, 27.86], [-3.86, 2.66, 26.27], [-5.39, -1.34, 26.29], [-2.34, -1.35, 26.25], [-1.94, 1.1, 26.26], [-0.02, 4.42, 26.26]], "largest_force_eV_per_A": 0.01}, "notes_on_the_results": {"warnings": ["The Fermi level has reached r²SCAN's own conduction band, whose carriers hold it back, so the barriers are less sure. The edges are read just behind the relaxed atoms."]}, "run_times": ["structure search with the learned potential PET-MAD and D3 (90 atoms): 145 s on 16 vCPUs (AMD EPYC).", "r²SCAN+rVV10 potentials and edges of a bulk crystal in our DFT code (3 atoms): 14 s on 16 vCPUs (AMD EPYC).", "HSE06 band edges of a bulk crystal in our DFT code (3 atoms): 74 s on 16 vCPUs (AMD EPYC).", "r²SCAN+rVV10 relaxation of a slab in our DFT code, 3 runs (54 to 90 atoms): 330 to 1,962 s each on 16 vCPUs (AMD EPYC, Intel Xeon).", "r²SCAN+rVV10 single point of a slab in our DFT code, 3 runs (54 to 90 atoms): 281 to 937 s each on 16 vCPUs (AMD EPYC).", "r²SCAN+rVV10 relaxation of a slab in our DFT code, 2 runs (36 atoms): 52 to 70 s each on 16 vCPUs (AMD EPYC, Intel Xeon).", "r²SCAN+rVV10 single point of a slab in our DFT code, 2 runs (36 atoms): 28 to 33 s each on 16 vCPUs (AMD EPYC)."]}